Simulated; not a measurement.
{"material": "amorphous Sb₁₇Ge₈Si₈Se₆₇", "family": "chalcogenide glasses", "design": {"Ge": 8, "As": 0, "Sb": 17, "Si": 8, "Ga": 0, "chalcogens": {"Se": 100}}, "nominal_atomic_percent": {"Sb": 17, "Ge": 8, "Si": 8, "Se": 67.0}, "method": "One small cell of this glass. Two learned potentials were used, both NEPs fitted to r²SCAN-D3. The second is the first, fitted further with 1,739 structures of Sb with S, Se or Te. The second quenched this cell from the melt, at the density of its own larger glasses. The first's quench, which is also among the runs, only gave the glass's own record its density. r²SCAN-D3 in the DFT code relaxed the atoms without spin, with the volume held, and HSE06 was run on the result. A gap lies between a cell's highest filled and lowest empty levels at Γ. The gap without tail states leaves about four orbitals per hundred atoms out of each band. The formation energy is from the elements' crystals, with no correction. The quench is many orders of magnitude faster than any real melt's, and the glass has no hydrogen or pores, so a deposited film may be denser or lighter. This composition may crystallise or unmix when it is really melted. The potentials' structures are approximate, which can leave the gaps a little too narrow, and the second's haven't been compared with measurements.", "check_against_measurements": "None of these values has been checked against measurements.", "atoms_in_the_cell": {"Ge": 6, "Sb": 14, "Se": 54, "Si": 6}, "shows_crystalline_order": false, "formation_energy_ev_per_atom": -0.196, "r2scan_gap_ev": null, "r2scan_gap_without_tail_states_ev": 1.78, "hse06_gap_ev": null, "hse06_gap_without_tail_states_ev": 2.281, "relaxation": {"converged": true, "largest_force_left_ev_per_angstrom": 0.053}, "structure_from_the_learned_potential": {"cubic_cell_side_angstrom": 13.647, "positions_angstrom": {"Ge": [[1.428, 11.506, 13.444], [7.222, 2.236, 3.508], [6.767, 4.099, 1.889], [9.118, 3.308, 7.855], [10.552, 11.189, 11.668], [12.356, 1.85, 2.862]], "Sb": [[2.711, 5.881, 0.847], [3.405, 13.37, 10.022], [8.002, 12.922, 1.458], [5.852, 0.822, 7.18], [5.865, 5.233, 12.529], [12.339, 7.99, 3.389], [13.644, 3.354, 8.324], [4.392, 8.5, 6.286], [6.956, 11.221, 5.369], [3.77, 8.612, 11.804], [12.701, 8.052, 7.73], [10.996, 10.941, 5.397], [12.817, 6.035, 12.134], [8.235, 0.435, 11.373]], "Se": [[12.733, 10.715, 10.815], [8.111, 4.949, 0.109], [6.461, 5.996, 3.313], [2.064, 1.423, 8.207], [0.276, 4.322, 0.294], [8.878, 0.593, 3.597], [5.572, 12.741, 2.425], [11.351, 7.729, 10.095], [10.849, 3.069, 1.503], [10.648, 13.484, 12.142], [9.008, 11.878, 6.787], [6.66, 12.127, 12.313], [5.105, 1.075, 3.625], [2.652, 0.992, 12.161], [4.28, 5.759, 8.72], [9.925, 1.255, 8.222], [8.368, 5.482, 4.556], [10.809, 4.996, 7.59], [8.12, 6.173, 9.796], [1.429, 8.213, 8.901], [4.661, 5.913, 6.409], [8.194, 8.755, 13.073], [1.091, 5.1, 6.76], [1.224, 4.612, 10.304], [6.968, 8.775, 6.216], [11.23, 6.692, 0.543], [3.639, 11.056, 12.688], [7.543, 3.898, 9.558], [12.017, 2.414, 5.156], [5.045, 7.42, 0.234], [9.008, 10.673, 9.955], [13.576, 9.762, 12.809], [11.127, 4.244, 11.287], [5.476, 1.235, 9.748], [12.448, 5.421, 3.829], [3.601, 2.011, 6.525], [0.586, 13.556, 12.539], [7.686, 3.521, 5.668], [11.938, 13.177, 2.436], [10.022, 10.074, 0.061], [7.637, 1.426, 0.098], [1.782, 11.603, 2.172], [1.04, 1.823, 2.436], [4.217, 8.92, 3.71], [2.762, 5.551, 3.404], [0.821, 13.01, 5.215], [1.415, 8.131, 1.38], [12.353, 10.624, 7.595], [5.064, 11.998, 7.034], [10.314, 8.427, 5.009], [5.793, 9.13, 10.259], [12.5, 0.284, 6.129], [4.736, 3.591, 0.628], [0.771, 8.548, 4.947]], "Si": [[1.994, 6.013, 8.65], [10.355, 5.706, 9.733], [2.3, 7.763, 3.451], [0.476, 13.308, 2.976], [12.145, 4.923, 1.644], [7.417, 10.169, 11.482]]}}, "structure_relaxed_by_dft": {"cubic_cell_side_angstrom": 13.647, "positions_angstrom": {"Ge": [[1.379, 11.499, 13.625], [6.178, 2.53, 3.984], [6.741, 4.099, 1.888], [8.948, 3.452, 7.678], [10.373, 11.289, 11.715], [11.795, 1.894, 2.71]], "Sb": [[2.741, 5.689, 0.54], [3.901, 13.458, 10.204], [7.402, 12.948, 1.985], [6.012, 1.157, 7.106], [5.887, 5.359, 12.359], [12.579, 7.966, 3.248], [0.578, 2.909, 9.024], [4.441, 8.853, 6.113], [7.537, 11.283, 5.634], [3.593, 8.714, 12.144], [13.125, 7.718, 7.561], [11.587, 10.589, 5.43], [13.18, 6.076, 11.997], [8.052, 0.757, 11.699]], "Se": [[12.588, 10.823, 10.929], [8.056, 4.896, 13.507], [6.851, 6.229, 3.166], [2.015, 0.687, 8.277], [0.324, 4.146, 0.093], [7.893, 0.798, 4.049], [4.87, 12.813, 2.431], [11.674, 7.705, 9.818], [10.619, 3.267, 1.194], [10.518, 13.619, 11.902], [9.724, 11.326, 7.032], [6.378, 12.414, 12.181], [4.271, 1.363, 3.018], [2.919, 0.947, 12.34], [4.676, 5.651, 8.267], [9.037, 1.169, 7.68], [8.536, 5.13, 4.32], [10.993, 4.713, 7.515], [8.55, 6.205, 9.97], [1.818, 7.804, 8.805], [4.361, 6.248, 6.012], [7.845, 9.146, 13.44], [1.269, 4.44, 7.064], [2.14, 4.364, 10.547], [7.009, 8.835, 6.353], [11.423, 6.791, 0.224], [3.699, 10.949, 13.409], [8.029, 3.91, 9.843], [11.636, 2.634, 4.988], [5.106, 7.448, 0.236], [8.844, 10.443, 10.113], [13.492, 9.815, 12.857], [11.643, 4.221, 11.068], [5.364, 1.799, 9.599], [12.668, 5.39, 3.476], [3.332, 1.239, 6.415], [0.885, 13.42, 12.279], [7.359, 4.639, 6.38], [11.353, 13.217, 2.444], [9.783, 10.451, 0.218], [7.621, 1.43, 0.538], [1.24, 11.575, 2.384], [0.513, 1.718, 2.336], [4.371, 8.984, 3.484], [2.932, 5.477, 3.084], [0.179, 13.224, 5.344], [1.425, 8.098, 1.22], [13.209, 10.294, 7.465], [6.038, 12.224, 7.519], [10.864, 8.093, 5.256], [5.529, 9.154, 10.444], [11.703, 0.525, 5.998], [4.662, 3.651, 0.305], [1.04, 8.398, 4.821]], "Si": [[2.431, 5.624, 8.633], [10.712, 5.67, 9.563], [2.487, 7.744, 3.191], [13.567, 13.282, 3.047], [12.167, 4.951, 1.313], [7.126, 10.324, 11.589]]}}, "notes_on_the_results": {"why_null": "Values of r2scan_gap_ev and hse06_gap_ev that aren't known to be sound are left out."}, "run_times": ["the first learned potential's quench at 0.5 K/ps in LAMMPS, 4 melts to a run, 4 runs (400 atoms): 5,563 to 7,026 s each on 4 vCPUs (AMD EPYC, Intel Xeon).", "the second learned potential's quench at 0.5 K/ps in LAMMPS, 16 melts to a run: 5,112 s on 16 vCPUs (Intel Xeon).", "the second learned potential's quench of small cells in LAMMPS, 6 cells to a run: 115 s on 8 vCPUs (AMD EPYC).", "r²SCAN-D3 relaxation of the atoms in the DFT code, 6 cells to a run: 413 s on 16 vCPUs (Intel Xeon).", "HSE06 single point, 6 cells to a run: 229 s on 16 vCPUs (Intel Xeon).", "r²SCAN-D3 single point, 6 cells to a run: 150 s on 16 vCPUs (Intel Xeon)."]}